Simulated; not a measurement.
{"reaction": "Pt(CH3)2(cod) + CH3CH2I → Pt(C2H5)(CH3)2(cod)I", "what": "Oxidative addition in the gas: the metal inserts into the C–I bond of CH3CH2I.", "abbreviations": {"cod": "1,5-cyclooctadiene, C8H12"}, "about": "One reaction of two uncharged molecules in the gas. The first is a precursor for atomic layer or chemical vapour deposition, a fragment of one or the product of its earlier exchanges, and the other a co-reactant, etchant, by-product or radical that it may meet. Such reactions run where doses overlap, and are only analogues of those on a surface. The reaction was listed by rule, so the same pair may react faster in another way, and its molecules may never have been made. Each is taken as a monomer, though some, such as BH3 and many of Al's, dimerise. Formulas show which atoms are joined, and no multiple bonds.", "method": {"program": "PySCF 2.15.1, in Gaussian basis sets with density fitting. Elements beyond Kr have scalar-relativistic core potentials, and lighter ones no relativity.", "search": "The learned potential OrbMol-v2 searched each molecule's shapes, conformers and spins. It sought the path from random guesses with the bonds half made, and by drawing the free molecules together, and followed each saddle down on both sides. Isomers of one complex are taken to interconvert freely.", "structures": "The lowest few forms of each molecule and the lowest path's saddles were relaxed in ωB97X-D3(BJ), in def2-TZVP with def2-SVP on C and H. So were that path's intermediates, and the reactants' complex and the deepest one where the potential binds them by over 34 kJ/mol, in one whole spin. That functional also gave the harmonic vibrations (by finite differences), the dipoles, the Mayer bond orders and the Hirshfeld charges, whose free atoms are spherical, spin-restricted Hartree–Fock ones.", "energies": "Single points on those structures in def2-TZVPD, with no counterpoise correction. ωB97M-V is the main method, and each molecule has the spin that is lowest in it. Open shells are unrestricted, and so is a singlet saddle, pair's complex or molecule with a partly filled d shell, where ωB97X-D3(BJ) finds that lower. Those states were tested for stability only in that functional, from which the others start. The d⁰ molecules of Cr, Ru and Os were tested too, unless a doubt says otherwise, but are taken as open shells only where all four functionals prefer that by 8 kJ/mol or more, since exact exchange favours it. Other singlet molecules are restricted and untested. r²SCAN has no exact exchange, and usually puts barriers too low. Spin–orbit coupling is left out, but for the levels of free O, OH and halogen atoms, which are from separate first-order PBE0 runs in our DFT code.", "thermal_terms": "Ideal gases at 1 bar, of rigid rotors with unscaled harmonic vibrations, each in one conformer. The entropy of modes under about 100 cm⁻¹ is damped by Grimme's formula. All the methods share these terms.", "rates": "Transition-state theory from the free reactants over each saddle, with Eckart's tunnelling. That is in series with their meeting, as hard spheres 5 Å across, and with the products' parting, by detailed balance with such a meeting (or for a single product, with its falling apart at kT/h). They're forward rates, in the limit of high pressure, with any complex in a steady state. An error of 10 kJ/mol changes one eightfold at 300 °C. The shared entropies' error can be tenfold too, and isn't in the spread."}, "known_errors": ["Against measurements on small molecules, ωB97M-V missed three of our five marks. Its reaction enthalpies are off by 7 kJ/mol on average (8%) in 27 cases with no transition metal, which passed, and by 20 (24%) in 14 with one, which missed. Its 16 rates of abstraction are off threefold on average, which passed. Its 12 other rates are off twentyfold, and their changes between like cases by 106%, which missed. The worst are its only two of transition metals: Ti(NMe2)4 with NH3 is ten million times too slow, for no known reason, and Fe(CO)4 with H2, which changes spin, 20,000 times too fast. Its 20 activation energies are off by 7 kJ/mol (42%), which missed. In that order CCSD(T), which lacks that Ti case, is off by 6%, 16%, elevenfold, eightfold and 21%. Four more cases have no calculated rate. Nearly all the rates are of silanes and germanes, and none is of Mo, W, Ru, Rh or Ir, nor of an exchange between centres, a silylation, an addition to an oxo or a transfer of O.", "In 47 random cases with a rate, most of them small, a separate search from other random starts gave one over ten times higher in 1 (2%), by 300,000 times, and over ten times lower in 2.", "DFT refines only the potential's lowest saddle for a stage, unless that fails. "], "molecules": {"Pt(CH3)2(cod)": {"spin": "singlet", "charges_e": ["Pt +0.36"], "dipole_D": 3.82, "symmetry_number": 2}, "CH3CH2I": {"spin": "singlet", "reacting_bonds": ["C–I 2.13 Å, order 1.03"], "charges_e": ["C -0.08"], "dipole_D": 1.91, "symmetry_number": 1}, "Pt(C2H5)(CH3)2(cod)I": {"spin": "singlet", "reacting_bonds": ["Pt–C 2.06 Å, order 0.92", "Pt–I 2.73 Å, order 0.74"], "charges_e": ["Pt +0.47"], "dipole_D": 6.08, "symmetry_number": 1}}, "the_parted_bond_in_the_product": "C–I 3.26 Å, order 0.00", "reaction_enthalpy_at_298_K_kJ_mol": {"ωB97M-V": -14.9, "PW6B95-D3(BJ)": -17.8, "PBE0-D3(BJ)": -6.1, "r²SCAN-D4": -7.1, "range": "11.7 kJ/mol, 102% of their mean size", "signs": "agree"}, "of_which_zero_point_kJ_mol": 11.6, "reaction_entropy_at_298_K_J_mol_K": -187.2, "ωB97M-V_reaction_free_energy_at_1_bar_kJ_mol": {"100 °C": 55.7, "200 °C": 75.3, "300 °C": 94.8, "400 °C": 114.4}, "paths": [{"whole_spin": "singlet", "tries": 176, "path": "The lowest found. A lower one may exist.", "stages": [{"saddle_between": "the reactants' complex and the product, by descents on the potential, whose saddle is like this one", "imaginary_mode_cm-1": "297i", "enthalpy_over_the_free_reactants_at_298_K_kJ_mol": {"ωB97M-V": 153.5, "PW6B95-D3(BJ)": 142.0, "PBE0-D3(BJ)": 149.3, "r²SCAN-D4": 144.7, "range": "11.5 kJ/mol, 8% of their mean size", "signs": "agree"}, "of_which_zero_point_kJ_mol": 0.8, "entropy_at_298_K_J_mol_K": -172.6, "parting": ["C–I 2.49 Å, order 0.62"], "forming": ["Pt–C 2.43 Å, order 0.41", "Pt–I 2.64 Å, order 0.54"], "charge_on_the_first_reactants_atoms_e": -0.05, "structure_Å": "Pt 0.00 0.00 0.00; C -1.76 0.53 -0.93; H -1.82 1.59 -1.18; H -1.86 -0.05 -1.86; H -2.63 0.27 -0.30; C -1.04 -1.73 0.42; H -1.48 -2.15 -0.50; H -0.40 -2.50 0.86; H -1.88 -1.52 1.11; C 0.83 4.51 -2.23; H 1.33 4.98 -3.09; C 1.17 4.97 -1.02; H 1.90 5.79 -1.01; C 0.71 4.54 0.35; H 0.00 5.30 0.74; H 1.58 4.60 1.02; C 0.08 3.15 0.48; H -0.89 3.10 -0.03; H -0.14 2.97 1.55; C 1.01 2.06 0.00; H 1.85 1.86 0.67; C 1.16 1.56 -1.27; H 2.07 0.96 -1.43; C 0.51 2.00 -2.57; H 1.31 2.00 -3.32; H -0.22 1.25 -2.91; C -0.14 3.40 -2.58; H -0.52 3.58 -3.60; H -1.02 3.43 -1.93; C 1.58 0.65 3.19; H 2.49 0.10 3.48; H 1.89 1.58 2.69; H 1.03 0.94 4.10; C 0.65 -0.17 2.34; H -0.31 0.35 2.18; H 0.45 -1.18 2.72; I 2.28 -1.12 0.72"}]}], "rates": {"°C": [100, 200, 300, 400], "log10_rate_constant_cm3_per_molecule_and_s": {"ωB97M-V": [-37.0, -32.4, -29.4, -27.2], "PW6B95-D3(BJ)": [-35.4, -31.1, -28.3, -26.3], "PBE0-D3(BJ)": [-36.4, -31.9, -29.0, -26.9], "r²SCAN-D4": [-35.8, -31.4, -28.6, -26.5], "range": [1.6, 1.3, 1.1, 0.9]}, "ωB97M-V_log10_chance_per_collision": [-27.3, -22.8, -19.8, -17.7], "ωB97M-V_limited_at_300_°C_by": "a saddle", "ωB97M-V_tunnelling_factor_at_the_highest_saddle": [1.1, 1.0, 1.0, 1.0]}, "doubts": ["A single product has to lose its energy in collisions, so at a reactor's low pressure the rate can be far lower, or the product may fall apart in another way.", "Only side-on paths were sought, and none by attack on the carbon's back or by radicals."], "run_times": ["search over shapes, conformers and spins, with the learned potential OrbMol-v2, 2 runs (29 to 37 atoms): 180 to 277 s each on 16 vCPUs (AMD EPYC).", "ωB97X-D3(BJ) relaxations and vibrations, and single points in four functionals, in PySCF (29 atoms): 2,460 s on 8 vCPUs (AMD EPYC).", "search over shapes, conformers and spins, with the learned potential OrbMol-v2 (8 atoms): 19 s on 4 vCPUs (AMD EPYC).", "ωB97X-D3(BJ) relaxations and vibrations, and single points in four functionals, in PySCF (8 atoms): 100 s on 4 vCPUs (AMD EPYC).", "ωB97X-D3(BJ) relaxations and vibrations, and single points in four functionals, in PySCF (37 atoms): 12,416 s on 16 vCPUs (AMD EPYC).", "search for a reaction's path, with the learned potential OrbMol-v2, 2 runs (37 atoms): 3,053 to 3,303 s each on 16 vCPUs (AMD EPYC).", "ωB97X-D3(BJ) saddle search and vibrations, and single points in four functionals, in PySCF (37 atoms): 5,555 s on 16 vCPUs (AMD EPYC)."]}